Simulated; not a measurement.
{"formula": "Er2(CO3)3", "space_group": "I2_13", "property": "Bader charges", "method": {"name": "r²SCAN, with Bader's analysis of the density", "program": "our DFT code", "known_error": "In our tests on ten compounds of lanthanides with 4f in the core, our DFT code's charge on the lanthanide was 0.03 to 0.08 e higher than VASP's, and no other element's differed by more."}, "notes": ["A Bader charge is not an oxidation state: in a salt it's usually smaller, and in an alloy it also counts how the atoms share the space.", "Our own script averages the atoms' charges, and gives any maximum of the density on a bond between two like atoms of a non-metal or metalloid to those atoms.", "The remaining notes are on the crystal's structure and ground state.", "Er is calculated as trivalent, with its 4f electrons held in the core, so their moment and levels are left out. Its PAW file is pslibrary's, regenerated with an added f projector that was set by agreement with VASP.", "The gap in r²SCAN is usually too narrow, but the 4f levels that are left out, above all Pr's and Tb's, can really lie inside a wide gap, and make the real one narrower still."], "values": {"mean_charges_e": {"Er": 2.31, "C": 2.39, "O": -1.31}, "mean_basin_volumes_Å3": {"Er": 12.7, "C": 3.2, "O": 14.9}}, "structure": {"cell": {"a": 9.032}, "sites": [["Er", "8a", 0.0292, 0.0292, 0.0292], ["C", "12b", 0.339, 0, 0.25], ["O", "12b", 0.4808, 0, 0.25], ["O", "24c", -0.0011, 0.1267, 0.2704]], "relaxed_in": "r²SCAN", "starting_structure": "a guess, made by putting other elements into another crystal's structure, and relaxing or resizing it with learned potentials"}, "ground_state": {"method": "r²SCAN", "program": "our DFT code", "energy_above_hull_meV_per_atom": 0, "magnetic_order_without_4f_moments": "none"}, "notes_on_the_results": {"notes": ["The basins leave out 8% of the cell, where the density is under 0.001 electrons per bohr³."]}, "run_times": {"this_property": ["Our DFT code, r²SCAN single point with Bader charges (28 atoms, 5×5×5 k-mesh): 48 s on 4 vCPUs (Intel Xeon)."]}}